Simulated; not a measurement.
{"material": "P6₃/mmc Ta₂GaC(0001) on Pm-3m PbTiO₃(100)", "family": "metals on semiconductors and insulators", "design": {"substrate": "PbTiO3 Pm-3m", "film": "Ta2GaC", "fit": 1}, "method": "One abrupt interface between two stoichiometric slabs in vacuum, at 0 K, with the film strained to the substrate. Indices are on the axes of each space group's standard setting. Each crystal was relaxed beforehand in r²SCAN+rVV10 in VASP. The learned potential PET-MAD ranked its faces and endings, and with D3 chose the arrangement, and but for magnetic metals and some other magnets set the film's thinning and inner displacements and each slab's far face, which DFT holds as they are. r²SCAN+rVV10 in our DFT code (PAW, 480 eV, dipole correction) relaxed up to 6 Å on each side of the interface, and the same atoms of each slab alone, for up to three pairs of endings. The values are those of the pair with the highest work of separation less the cost of its two cuts, which is the potential's less what the bare slabs gain in DFT. Band edges are those of the unstrained bulk crystals in HSE06, plus any spin–orbit shift from r²SCAN in VASP, lined up by the atoms' potentials in each slab's middle, and followed to the interface along any field there.", "check_against_measurements": {"summary": "The barriers were compared with published measurements on 249 pairs, whatever face was measured and with a pair's two barriers related by its measured gap, and were 0.45 eV off for electrons and 0.53 for holes (root mean square), with the largest misses on wide gaps. Their differences between two substrates under one metal beat predicting none, though for electrons only narrowly without the gaps of over 5 eV, but those between two metals on one substrate didn't: they were 0.44 eV off against 0.38, though 70% of those measured at 0.2 eV or more had the right sign. The works were compared with those of 62 pairs, mostly from liquid drops on ceramics or glass and then raised by 28% (the median by which the solid metals' calculated surface energies exceed their liquids' measured surface tensions), and were 0.76 J/m² too high on average, most of all on nitrides, SiC and diamond, and their differences were worse than predicting none (1.04 against 0.54 J/m²). The dipole is unchecked. Where two metals' barriers were calculated to differ by 0.65 eV or more, the measured difference was typically a third of that, so a ranking of metals is the calculation's, and may not hold in real contacts. The 25 electron barriers that were calculated at 0.6 eV or less, with 1.5 eV or more for holes, were 0.5 eV too low on average. About a fifth of the library was added after this comparison: most of its magnets, ordered alloys and semimetals, every crystal of over 24 atoms, and those with Pr, Nd or a noble gas. Eleven electron barriers with those metals, seven of them Cr's, were then 0.77 eV off, or 0.43 without Cr on BN, which was 2.2 eV too low. Three more were stopped unfinished.", "properties": {"electron barrier": {"bar": "missed, with an error in a change of substrate of 0.63 eV, against a bar of 0.40 and 1.31 for predicting no change", "least_change_taken_as_resolved": "0.65 eV"}, "hole barrier": {"bar": "missed, with an error in a change of substrate of 0.80 eV, against a bar of 0.40 and 1.71 for predicting no change", "least_change_taken_as_resolved": "0.8 eV"}}, "failed": {"a barrier's change between two metals on one substrate": "an error of 0.44 eV, against a bar of 0.40 and 0.38 for predicting no change", "work of separation": "an error in a change of 1.04 J/m², against a bar of 0.45 and 0.54 for predicting no change"}}, "known_limit": "Against measurements of liquid metals on crystals with a gap, this method's works of separation did worse than predicting no change. They are those of ideal, clean faces, and can be many times the measured ones, above all on diamond, SiC and nitrides.", "warnings": ["Nothing tests how far the two crystals would react in time, or whether this interface could be grown. Other faces, endings or oxygen contents can give very different values."], "caution": "Some of these results are doubtful; see the notes after them.", "substrate": {"formula": "PbTiO3", "space_group": "Pm-3m", "lattice_lengths_A": [3.93, 3.93, 3.93], "face": "(100)", "cells_in_the_ending": 1, "outer_planes_before_relaxing": "TiO₂, PbO at 2.0 Å", "on_the_relaxed_bare_face": "each element's outermost atom lies at a depth of 0.0 Å for O, 0.1 Å for Ti and 1.8 Å for Pb", "hse06_gap_eV": 2.71, "r2scan_rvv10_gap_without_spin_orbit_coupling_eV": 1.91, "spin_orbit_coupling_included": true, "bare_ionisation_energy_eV": 6.34, "bare_electron_affinity_eV": 3.63}, "film": {"formula": "Ta2GaC", "space_group": "P6_3/mmc", "lattice_lengths_A": [3.097, 3.097, 13.534], "face": "(0001)", "cells_in_the_ending": 1, "outer_planes_before_relaxing": "Ta, C at 1.2 Å, Ta at 2.5 Å", "on_the_relaxed_bare_face": "each element's outermost atom lies at a depth of 0.0 Å for Ta, 1.2 Å for C and 4.5 Å for Ga", "note": "The lattice lengths are the unstrained crystal's, and the bare levels the strained film's.", "bare_work_function_eV": 5.02}, "fit": "9 cells of Ta₂GaC(0001) on 5 of PbTiO₃(100), with [1-100] along [011], in 77.2 Å² and 197 atoms; the film is strained by +3.6% and −0.3% in the plane and −1.6% along its normal", "values": {"electron_barrier_eV": 0.06, "hole_barrier_eV": 2.65, "work_of_separation_J_per_m2": 3.17, "shortest_distance_across_A": 2.03, "interface_dipole_eV": 1.33}, "standard_errors": {"electron_barrier_eV": 0.2, "hole_barrier_eV": 0.2, "interface_dipole_eV": 0.2}, "definitions": {"electron_barrier_eV": "The substrate's conduction edge less the Fermi level.", "hole_barrier_eV": "The Fermi level less the substrate's valence edge.", "work_of_separation_J_per_m2": "The energy to part the interface into two relaxed slabs, with the film still strained.", "shortest_distance_across_A": "The shortest distance between an atom of the substrate and one of the film.", "interface_dipole_eV": "How far joining raises the film's levels against the substrate's, from where a common vacuum level puts them.", "standard_errors": "Rough allowances for tied endings, a field in a slab, charge in r²SCAN's bands or a semimetal's gap on the k-mesh. They aren't statistical, and leave out the method's own error."}, "search": ["the learned potential PET-MAD, with D3's dispersion, relaxed 32 placings of 4 pairs of endings, and has a work of separation of 3.50 J/m² for this one", "PbTiO₃ ends, before relaxing and in one cell of its face, in TiO₂, PbO at 2.0 Å", "Ta₂GaC ends, before relaxing and in one cell of its face, in Ta, C at 1.2 Å, Ta at 2.5 Å"], "other_endings": [], "bonding": "shortest distance across 2.03 Å (Ta–O, the film's atom first); contacts within 1.17 times their covalent radii and 0.7 Å of both atoms' shortest: Ta–O 15.5 per nm² at 2.03–2.23 Å, Ta–Ti 2.6 per nm² at 2.87–2.88 Å", "structure": {"cell_A": [[3.93, 3.93, 0.0], [-11.789, 7.859, 0.0], [0.0, 0.0, 44.8]], "symbols": "Pb O Ti O O Pb O Ti O O Pb O Ti O O Pb O Ti O O Pb O Ti O O Pb O Ti O O Pb O Ti O O Pb O Ti O O Pb O Ti O O Pb O Ti O O Pb O Ti O O Pb O Ti O O Pb O Ti O O Pb O Ti O O Pb O Ti O O Pb O Ti O O Pb O Ti O O Pb O Ti O O Pb O Ti O O Pb O Ti O O Pb O Ti O O Pb O Ti O O Pb O Ti O O Pb O Ti O O Pb O Ti O O Ga Ta C Ta Ga Ta C Ta Ga Ta C Ta Ga Ta C Ta Ga Ta C Ta Ga Ta C Ta Ga Ta C Ta Ga Ta C Ta Ga Ta C Ta Ga Ta C Ta Ga Ta C Ta Ga Ta C Ta Ga Ta C Ta Ga Ta C Ta Ga Ta C Ta Ga Ta C Ta Ga Ta C Ta Ga Ta C Ta", "substrate_atoms": 125, "positions_from_the_learned_potential_A": [[-7.42, 7.91, 6.85], [-6.03, 9.82, 6.83], [-5.77, 9.85, 8.71], [-7.9, 9.79, 8.75], [-6.02, 7.85, 8.71], [-7.65, 7.89, 10.76], [-5.98, 9.81, 10.73], [-5.89, 9.82, 12.69], [-7.86, 9.82, 12.69], [-5.89, 7.86, 12.69], [-7.86, 7.86, 14.65], [-5.89, 9.82, 14.65], [-5.89, 9.82, 16.62], [-7.86, 9.82, 16.62], [-5.89, 7.86, 16.62], [-7.86, 7.86, 18.58], [-5.89, 9.82, 18.58], [-5.89, 9.86, 20.52], [-7.83, 9.78, 20.55], [-5.8, 7.84, 20.57], [-7.89, 8.11, 22.51], [-5.9, 9.73, 22.53], [-5.94, 10.05, 24.5], [-7.72, 9.41, 24.71], [-5.5, 7.71, 24.66], [-3.49, 3.98, 6.85], [-2.1, 5.89, 6.83], [-1.84, 5.92, 8.71], [-3.97, 5.86, 8.75], [-2.09, 3.92, 8.71], [-3.72, 3.96, 10.76], [-2.05, 5.88, 10.73], [-1.96, 5.89, 12.69], [-3.93, 5.89, 12.69], [-1.96, 3.93, 12.69], [-3.93, 3.93, 14.65], [-1.96, 5.89, 14.65], [-1.96, 5.89, 16.62], [-3.93, 5.89, 16.62], [-1.96, 3.93, 16.62], [-3.93, 3.93, 18.58], [-1.96, 5.89, 18.58], [-2.01, 5.93, 20.51], [-3.9, 5.79, 20.55], [-1.91, 3.91, 20.55], [-3.98, 4.08, 22.36], [-2.03, 5.71, 22.59], [-1.88, 5.97, 24.51], [-3.86, 5.78, 25.09], [-1.98, 3.85, 25.13], [-3.49, 7.91, 6.85], [-6.03, 5.89, 6.83], [-5.77, 5.92, 8.71], [-7.9, 5.86, 8.75], [-2.09, 7.85, 8.71], [-3.72, 7.89, 10.76], [-5.98, 5.88, 10.73], [-5.89, 5.89, 12.69], [-7.86, 5.89, 12.69], [-1.96, 7.86, 12.69], [-3.93, 7.86, 14.65], [-5.89, 5.89, 14.65], [-5.89, 5.89, 16.62], [-7.86, 5.89, 16.62], [-1.96, 7.86, 16.62], [-3.93, 7.86, 18.58], [-5.89, 5.89, 18.58], [-5.95, 5.92, 20.52], [-7.83, 5.91, 20.56], [-1.95, 7.83, 20.6], [-4.18, 7.9, 22.53], [-5.72, 5.88, 22.53], [-6.04, 5.88, 24.46], [-7.91, 6.13, 24.65], [-1.99, 7.87, 24.7], [-11.35, 7.91, 6.85], [1.83, 1.96, 6.83], [-9.7, 9.85, 8.71], [-0.04, 1.93, 8.75], [-9.95, 7.85, 8.71], [-11.58, 7.89, 10.76], [1.88, 1.95, 10.73], [-9.82, 9.82, 12.69], [0.0, 1.96, 12.69], [-9.82, 7.86, 12.69], [0.0, 0.0, 14.65], [-9.82, 9.82, 14.65], [-9.82, 9.82, 16.62], [0.0, 1.96, 16.62], [-9.82, 7.86, 16.62], [0.0, 0.0, 18.58], [-9.82, 9.82, 18.58], [1.94, 1.96, 20.51], [0.04, 1.98, 20.59], [-9.83, 7.85, 20.57], [3.8, 3.95, 22.32], [-9.67, 9.83, 22.53], [1.82, 2.05, 24.49], [-0.04, 2.35, 24.54], [-10.17, 7.99, 24.65], [0.44, 3.98, 6.85], [-2.1, 1.96, 6.83], [-1.84, 1.99, 8.71], [-0.04, 5.86, 8.75], [1.84, 3.92, 8.71], [0.21, 3.96, 10.76], [-2.05, 1.95, 10.73], [-1.96, 1.96, 12.69], [-0.0, 5.89, 12.69], [1.96, 3.93, 12.69], [0.0, 3.93, 14.65], [-1.96, 1.96, 14.65], [-1.96, 1.96, 16.62], [-0.0, 5.89, 16.62], [1.96, 3.93, 16.62], [0.0, 3.93, 18.58], [-1.96, 1.96, 18.58], [-2.03, 1.98, 20.51], [0.01, 5.89, 20.58], [2.04, 3.93, 20.57], [-0.18, 3.92, 22.35], [-1.9, 2.0, 22.51], [-1.98, 1.86, 24.45], [0.04, 5.77, 24.7], [2.35, 3.91, 24.65], [1.08, 2.29, 37.97], [-0.67, 2.73, 35.87], [-0.24, 0.97, 34.65], [1.06, 2.28, 33.43], [-0.72, 2.68, 31.3], [1.05, 2.3, 29.16], [-0.21, 1.02, 27.91], [-0.63, 2.78, 26.6], [-1.1, 4.48, 37.97], [-2.86, 4.91, 35.87], [-2.43, 3.16, 34.65], [-1.12, 4.46, 33.43], [-2.9, 4.87, 31.3], [-1.11, 4.44, 29.18], [-2.41, 3.13, 27.94], [-2.86, 4.9, 26.75], [-1.97, 1.42, 37.97], [0.2, 5.78, 35.87], [0.63, 4.03, 34.65], [-2.0, 1.41, 33.43], [0.16, 5.74, 31.3], [-1.95, 1.43, 29.17], [0.63, 4.06, 27.97], [0.15, 5.79, 26.8], [-3.28, 6.66, 37.97], [-5.04, 7.09, 35.87], [-4.61, 5.34, 34.65], [-3.31, 6.65, 33.43], [-5.08, 7.05, 31.3], [-3.32, 6.65, 29.18], [-4.63, 5.35, 27.95], [-4.99, 7.08, 26.63], [-4.16, 3.6, 37.97], [-5.91, 4.04, 35.87], [-1.55, 6.21, 34.65], [-4.18, 3.59, 33.43], [-5.95, 3.99, 31.3], [-4.16, 3.61, 29.18], [-1.57, 6.2, 28.06], [-5.91, 4.02, 26.8], [-5.47, 8.84, 37.97], [-7.22, 9.28, 35.87], [-6.79, 7.52, 34.65], [-5.49, 8.83, 33.43], [-7.26, 9.23, 31.3], [-5.48, 8.8, 29.15], [-6.76, 7.54, 27.88], [-7.33, 9.3, 26.75], [-6.34, 5.79, 37.97], [-8.09, 6.22, 35.87], [-3.74, 8.4, 34.65], [-6.36, 5.77, 33.43], [-8.14, 6.18, 31.3], [-6.35, 5.81, 29.17], [-3.72, 8.39, 27.96], [-8.07, 6.19, 26.76], [-7.65, 11.03, 37.97], [2.38, 3.6, 35.87], [-8.98, 9.71, 34.65], [-7.67, 11.01, 33.43], [2.34, 3.56, 31.3], [-7.68, 11.02, 29.17], [-9.01, 9.72, 27.99], [2.36, 3.69, 26.75], [-8.52, 7.97, 37.97], [-10.28, 8.4, 35.87], [-9.85, 6.65, 34.65], [-8.55, 7.96, 33.43], [-10.32, 8.36, 31.3], [-8.53, 7.94, 29.17], [-9.85, 6.6, 28.02], [-10.26, 8.3, 26.77]], "relaxed_positions_A": [[-7.42, 7.91, 6.85], [-6.03, 9.82, 6.83], [-5.77, 9.85, 8.71], [-7.9, 9.79, 8.75], [-6.02, 7.85, 8.71], [-7.65, 7.89, 10.76], [-5.98, 9.81, 10.73], [-5.89, 9.82, 12.69], [-7.86, 9.82, 12.69], [-5.89, 7.86, 12.69], [-7.86, 7.86, 14.65], [-5.89, 9.82, 14.65], [-5.89, 9.82, 16.62], [-7.86, 9.82, 16.62], [-5.89, 7.86, 16.62], [-7.86, 7.86, 18.58], [-5.89, 9.82, 18.58], [-5.86, 9.85, 20.52], [-7.85, 9.79, 20.61], [-5.84, 7.86, 20.61], [-7.9, 8.14, 22.47], [-5.87, 9.75, 22.6], [-5.93, 10.17, 24.52], [-7.54, 9.31, 24.83], [-5.26, 7.49, 24.88], [-3.49, 3.98, 6.85], [-2.1, 5.89, 6.83], [-1.84, 5.92, 8.71], [-3.97, 5.86, 8.75], [-2.09, 3.92, 8.71], [-3.72, 3.96, 10.76], [-2.05, 5.88, 10.73], [-1.96, 5.89, 12.69], [-3.93, 5.89, 12.69], [-1.96, 3.93, 12.69], [-3.93, 3.93, 14.65], [-1.96, 5.89, 14.65], [-1.96, 5.89, 16.62], [-3.93, 5.89, 16.62], [-1.96, 3.93, 16.62], [-3.93, 3.93, 18.58], [-1.96, 5.89, 18.58], [-1.96, 5.96, 20.51], [-3.92, 5.87, 20.61], [-1.99, 3.91, 20.61], [-3.85, 4.19, 22.44], [-1.93, 5.8, 22.54], [-1.82, 6.14, 24.45], [-3.42, 5.33, 24.78], [-2.4, 3.2, 25.6], [-3.49, 7.91, 6.85], [-6.03, 5.89, 6.83], [-5.77, 5.92, 8.71], [-7.9, 5.86, 8.75], [-2.09, 7.85, 8.71], [-3.72, 7.89, 10.76], [-5.98, 5.88, 10.73], [-5.89, 5.89, 12.69], [-7.86, 5.89, 12.69], [-1.96, 7.86, 12.69], [-3.93, 7.86, 14.65], [-5.89, 5.89, 14.65], [-5.89, 5.89, 16.62], [-7.86, 5.89, 16.62], [-1.96, 7.86, 16.62], [-3.93, 7.86, 18.58], [-5.89, 5.89, 18.58], [-5.92, 5.89, 20.52], [-7.85, 5.91, 20.61], [-1.96, 7.86, 20.59], [-4.15, 7.92, 22.44], [-5.77, 5.9, 22.59], [-6.11, 5.92, 24.48], [-7.93, 6.2, 24.75], [-2.1, 7.95, 24.74], [-11.35, 7.91, 6.85], [1.83, 1.96, 6.83], [-9.7, 9.85, 8.71], [-0.04, 1.93, 8.75], [-9.95, 7.85, 8.71], [-11.58, 7.89, 10.76], [1.88, 1.95, 10.73], [-9.82, 9.82, 12.69], [0.0, 1.96, 12.69], [-9.82, 7.86, 12.69], [0.0, 0.0, 14.65], [-9.82, 9.82, 14.65], [-9.82, 9.82, 16.62], [0.0, 1.96, 16.62], [-9.82, 7.86, 16.62], [0.0, 0.0, 18.58], [-9.82, 9.82, 18.58], [1.94, 1.96, 20.51], [0.0, 1.97, 20.6], [-9.84, 7.85, 20.6], [3.8, 3.95, 22.28], [-9.74, 9.82, 22.58], [1.6, 2.08, 24.49], [-0.2, 2.47, 24.65], [-10.25, 8.06, 24.71], [0.44, 3.98, 6.85], [-2.1, 1.96, 6.83], [-1.84, 1.99, 8.71], [-0.04, 5.86, 8.75], [1.84, 3.92, 8.71], [0.21, 3.96, 10.76], [-2.05, 1.95, 10.73], [-1.96, 1.96, 12.69], [0.0, 5.89, 12.69], [1.96, 3.93, 12.69], [0.0, 3.93, 14.65], [-1.96, 1.96, 14.65], [-1.96, 1.96, 16.62], [0.0, 5.89, 16.62], [1.96, 3.93, 16.62], [0.0, 3.93, 18.58], [-1.96, 1.96, 18.58], [-2.0, 1.98, 20.52], [-0.0, 5.84, 20.55], [2.0, 3.91, 20.57], [-0.09, 4.02, 22.31], [-1.98, 1.83, 22.57], [-2.03, 1.67, 24.5], [-0.04, 5.46, 24.6], [2.42, 3.78, 24.73], [1.06, 2.31, 38.07], [-0.7, 2.74, 35.97], [-0.27, 0.98, 34.76], [1.03, 2.29, 33.53], [-0.74, 2.69, 31.41], [1.02, 2.29, 29.27], [-0.26, 0.99, 28.02], [-0.7, 2.72, 26.79], [-1.13, 4.49, 38.07], [-2.88, 4.92, 35.97], [-2.45, 3.17, 34.76], [-1.15, 4.47, 33.53], [-2.93, 4.88, 31.41], [-1.12, 4.48, 29.27], [-2.46, 3.17, 28.12], [-2.9, 4.89, 26.79], [-2.0, 1.43, 38.07], [0.17, 5.79, 35.97], [0.6, 4.04, 34.76], [-2.02, 1.42, 33.53], [0.13, 5.75, 31.41], [-2.03, 1.41, 29.26], [0.6, 4.05, 28.0], [0.14, 5.83, 26.75], [-3.31, 6.67, 38.07], [-5.07, 7.1, 35.97], [-4.64, 5.35, 34.76], [-3.33, 6.66, 33.53], [-5.11, 7.06, 31.41], [-3.34, 6.64, 29.28], [-4.64, 5.34, 28.04], [-5.08, 7.11, 26.87], [-4.18, 3.62, 38.07], [-5.94, 4.05, 35.97], [-1.58, 6.22, 34.76], [-4.21, 3.6, 33.53], [-5.98, 4.0, 31.41], [-4.2, 3.6, 29.28], [-1.58, 6.2, 28.08], [-5.94, 4.02, 26.86], [-5.49, 8.85, 38.07], [-7.25, 9.29, 35.97], [-6.82, 7.53, 34.76], [-5.52, 8.84, 33.53], [-7.29, 9.24, 31.41], [-5.53, 8.81, 29.28], [-6.83, 7.54, 28.03], [-7.34, 9.31, 26.86], [-6.37, 5.8, 38.07], [-8.12, 6.23, 35.97], [-3.76, 8.41, 34.76], [-6.39, 5.78, 33.53], [-8.17, 6.19, 31.41], [-6.4, 5.77, 29.27], [-3.76, 8.4, 28.05], [-8.15, 6.21, 26.88], [-7.68, 11.04, 38.07], [2.36, 3.61, 35.97], [-9.0, 9.72, 34.76], [-7.7, 11.02, 33.53], [2.31, 3.57, 31.41], [-7.73, 11.03, 29.29], [-9.04, 9.7, 28.11], [2.33, 3.62, 26.85], [-8.55, 7.98, 38.07], [-10.31, 8.41, 35.97], [-9.88, 6.66, 34.76], [-8.57, 7.97, 33.53], [-10.35, 8.37, 31.41], [-8.58, 7.94, 29.29], [-9.9, 6.62, 28.13], [-10.28, 8.34, 26.87]], "largest_force_eV_per_A": 0.04}, "notes_on_the_results": {"warnings": ["The Fermi level has reached r²SCAN's own conduction band, whose carriers hold it back, so the barriers are less sure. The edges are read just behind the relaxed atoms.", "The joined cell has rearranged, moving an atom of O in PbTiO₃ by 1.4 Å, and another search could end elsewhere.", "The crystals have begun to react or mix, and the values include that. These atoms have lost at least half of their shortest bonds to their own crystal, and are bonded to the other: 4 O of PbTiO₃ (from Ti to Ta)."]}, "run_times": ["structure search with the learned potential PET-MAD and D3 (197 atoms): 725 s on 16 vCPUs (AMD EPYC).", "r²SCAN+rVV10 potentials and edges of a bulk crystal in our DFT code (5 atoms): 7 s on 16 vCPUs (AMD EPYC).", "HSE06 band edges of a bulk crystal in our DFT code (5 atoms): 5 s on 16 vCPUs (AMD EPYC).", "r²SCAN+rVV10 relaxation of a slab in our DFT code, 3 runs (72 to 197 atoms): 135 to 1,910 s each on 16 vCPUs (Intel Xeon).", "r²SCAN+rVV10 single point of a slab in our DFT code, 3 runs (72 to 197 atoms): 33 to 488 s each on 16 vCPUs (Intel Xeon)."]}